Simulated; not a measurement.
{"property": "segregation of a dopant, solute or vacancy to a planar fault", "host": "GaP", "host_structure": "zinc-blende", "fault": "coherent twin boundary on (1 1 1)", "guest": "C on a site of Ga, at a charge of +1", "series": ["Guests on sites of Ga at the coherent twin boundary on (1 1 1) in zinc-blende GaP"], "definition": "A segregation energy is that of the cell with the guest at a site, less that with it at the reference, 8.3 Å from the fault's middle. A negative one means that the fault binds the guest. The twin is a rotated one, which keeps the crystal's polarity. The cell has a uniform background of opposite charge, and no free carriers. The record is for this charge alone, which needn't be the stable one. The fault is polar: in r²SCAN an electron's potential energy steps by −0.003 eV across it, as the height rises towards the cation face. So a positive guest lies 0.003 eV higher anywhere above the fault, until free carriers screen the step. Its energies are shifted to count from the crystal on the other side, with the repeated cell's own field taken out. Every method takes r²SCAN's step, so they agree more than they otherwise would. ", "method": "r²SCAN in VASP 6.6.1, with plane waves and PAW, in a fixed periodic cell of 288 sites, in which the faults lie 19 Å apart and the guest 13.4 Å from its images. The learned potential PET-MAD, which knows no charge, relaxed 24 starts, with the guest or its neighbours pushed off each site. r²SCAN relaxed every atom, from each ideal site, shaken and without symmetry. It took the PAW files P, Ga and C, and our own optimiser moved the atoms. Any Bader charges are critic2's, on VASP's grid, and any moments are within the PAW spheres. The plane waves had a cutoff of 500 eV, with Gaussian smearing of 0.01 eV, and energies are taken to zero width. The k-mesh was 2×2×1, shifted off Γ. Each final structure was run with and without spin, unless it had closed shells and a gap of over 0.4 eV, and the lower state kept. HSE06 and PBEsol repeated the main sites as single points on r²SCAN's structures, at 500 and 500 eV. The structures were scaled by 1.001 for PBEsol, which brings the pure host to that functional's own volume. HSE06 began from r²SCAN's spin, at the one k-point (¼, ¼, ¼) and with a coarser grid for the orbitals, and its energies add r²SCAN's change from those to its own mesh and grid. There is no spin–orbit coupling, and no vibration or temperature. Neighbours are listed out to 2.89 Å, or to 1.22 times the nearest one's distance if that is more. The clean fault's and the perfect crystal's values are from smaller cells, with their own meshes and cutoffs. VASP's warning BRMIX is harmless where it comes from starting a charged cell with neutral atoms' densities.", "known_errors": "No segregation energy has been checked against a measurement. Wider or longer cells moved ten guests' energies by 0.003 eV (3%) on average, and at most by 0.019. A search with about three times the starts, and harder shakes, changed one of 32 cases drawn at random by over 0.01 eV: an interstitial H, by 0.08. None of those guests had a lone pair. Any checks and tests that are quoted were made in another program, our DFT code, on like cells. On 33 cases in semiconductors, the two programs' segregation energies differed on average by 0.005 eV (2%) in r²SCAN and 0.004 (2%) in HSE06, and at most by 0.04 of 1.5 eV.", "segregation_energy_on_the_site_nearest_the_fault's_middle_eV": {"r2SCAN": 0.049, "HSE06": 0.045, "PBEsol": 0.037}, "agreement": "The methods agree on the sign. They span 0.012, or 27% of their mean size.", "lowest_site_near_the_fault": {"height_ang": 1.98, "segregation_energy_eV": {"r2SCAN": -0.032, "HSE06": -0.033, "PBEsol": -0.035}}, "sites": [{"height_ang": -1.19, "segregation_energy_eV": {"r2SCAN": 0.049, "HSE06": 0.045, "PBEsol": 0.037}, "r2SCAN": {"without_the_guest": {"stacking": "hexagonal", "neighbours_ang": "3 P at 2.369, 1 P at 2.378"}, "neighbours_ang": "3 P at 1.988, 1 P at 2.014", "move_off_the_site_ang": 0.02, "bader_charge_e": -1.0, "gap_on_a_mesh_that_misses_the_band_edges_eV": 1.21}}, {"height_ang": 1.98, "segregation_energy_eV": {"r2SCAN": -0.032, "HSE06": -0.033, "PBEsol": -0.035}, "r2SCAN": {"without_the_guest": {"stacking": "cubic", "neighbours_ang": "4 P at 2.368"}, "neighbours_ang": "1 P at 1.984, 3 P at 1.989", "move_off_the_site_ang": 0.0, "bader_charge_e": -1.0, "gap_on_a_mesh_that_misses_the_band_edges_eV": 1.2}}, {"height_ang": -4.35, "segregation_energy_eV": {"r2SCAN": 0.02}, "r2SCAN": {"without_the_guest": {"stacking": "cubic", "neighbours_ang": "4 P at 2.367"}, "neighbours_ang": "1 P at 1.986, 3 P at 1.994", "move_off_the_site_ang": 0.01, "bader_charge_e": -1.0, "gap_on_a_mesh_that_misses_the_band_edges_eV": 1.24}}, {"height_ang": 5.13, "segregation_energy_eV": {"r2SCAN": 0.001}, "r2SCAN": {"without_the_guest": {"stacking": "cubic", "neighbours_ang": "4 P at 2.367"}, "neighbours_ang": "1 P at 1.985, 3 P at 1.993", "move_off_the_site_ang": 0.0, "bader_charge_e": -1.0, "gap_on_a_mesh_that_misses_the_band_edges_eV": 1.25}}, {"height_ang": -7.5, "segregation_energy_eV": {"r2SCAN": 0.002}, "r2SCAN": {"without_the_guest": {"stacking": "cubic", "neighbours_ang": "4 P at 2.367"}, "neighbours_ang": "1 P at 1.985, 3 P at 1.993", "move_off_the_site_ang": 0.01, "bader_charge_e": -1.0, "gap_on_a_mesh_that_misses_the_band_edges_eV": 1.26}}, {"height_ang": 8.29, "role": "the reference", "stands_at_eV": 0.002, "r2SCAN": {"without_the_guest": {"stacking": "cubic", "neighbours_ang": "4 P at 2.367"}, "neighbours_ang": "1 P at 1.985, 3 P at 1.993", "move_off_the_site_ang": 0.01, "bader_charge_e": -1.0, "gap_on_a_mesh_that_misses_the_band_edges_eV": 1.26}}], "clean_fault_r2SCAN": {"energy_mJ_per_m2": 20.4, "expansion_along_the_normal_ang": 0.013, "volume_for_each_site_ang3": 20.43}, "perfect_crystal_r2SCAN": {"space_group": "F-43m (216)", "unstrained_cell_to_which_the_indices_refer": {"a_ang": 5.466, "b_ang": 5.466, "c_ang": 5.466, "alpha": 90.0, "beta": 90.0, "gamma": 90.0}, "bulk_modulus_at_fixed_shape_and_sites_GPa": 91, "unstrained_gap_on_its_own_denser_mesh_eV": 1.9}, "structures_r2SCAN": {"about": "The atoms are those nearest the guest, in Å from it, with z along the fault's normal.", "cell_ang": [[11.596, -6.695, 0.0], [0.0, 13.39, 0.0], [0.0, 0.0, 37.899]], "at_a_height_of_-1.19_ang": ["C 0.000 0.000 0.000", "P 1.625 0.936 -0.656", "P -0.001 -1.876 -0.656", "P -1.626 0.936 -0.656", "P 0.000 -0.001 2.014", "Ga 1.855 1.071 -3.091", "Ga -0.002 -2.144 -3.091", "Ga -1.858 1.071 -3.090", "Ga 1.845 3.295 0.041", "Ga -1.847 3.295 0.041", "Ga 3.778 -0.051 0.041", "Ga 1.931 -3.247 0.041", "Ga -1.932 -3.247 0.041", "Ga -3.779 -0.051 0.041", "Ga 1.915 1.104 3.081", "Ga -1.916 1.104 3.081", "Ga 0.000 -2.213 3.081"], "at_the_reference": ["C 0.000 0.000 0.000", "P -0.002 -0.001 1.985", "P 1.627 0.940 -0.664", "P -0.002 -1.879 -0.665", "P -1.628 0.938 -0.665", "Ga 1.913 -1.106 3.051", "Ga -0.002 2.210 3.051", "Ga 1.855 1.070 -3.102", "Ga -1.917 -1.106 3.050", "Ga -0.001 -2.143 -3.103", "Ga -1.856 1.070 -3.103", "Ga 1.854 3.294 0.023", "Ga 3.779 -0.041 0.023", "Ga 1.923 -3.253 0.023", "Ga -1.856 3.292 0.022", "Ga -1.927 -3.253 0.022", "Ga -3.781 -0.041 0.022"]}, "run_times": ["r²SCAN relaxation of the perfect crystal, in VASP (2 atoms): 101 s on 16 vCPUs (AMD EPYC).", "r²SCAN relaxation of a fault, with single points of it and of the perfect crystal, in VASP, 2 runs (24 to 44 atoms): 534 to 1,458 s each on 32 vCPUs (AMD EPYC).", "a search of a guest's sites and forms on the learned potential PET-MAD (288 atoms): 181 s on 16 vCPUs (AMD EPYC).", "r²SCAN runs of the wide cell without a guest, in VASP, 2 runs (288 atoms): 1,894 to 5,786 s each on 32 vCPUs (AMD EPYC).", "r²SCAN relaxation and single point of a guest at one site, in VASP, 6 runs (288 atoms): 13,248 to 22,630 s each on 32 vCPUs (AMD EPYC, Intel Xeon).", "HSE06 single points on r²SCAN's structures, in VASP, 3 runs (288 atoms): 10,273 to 12,951 s each on 32 vCPUs (Intel Xeon).", "PBEsol search for the perfect crystal's volume, in VASP (2 atoms): 11 s on 16 vCPUs (AMD EPYC).", "PBEsol single points on r²SCAN's structures, in VASP, 3 runs (288 atoms): 865 to 1,168 s each on 32 vCPUs (AMD EPYC)."]}